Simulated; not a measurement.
{"reaction": "RhCl2F + HF → RhClF2 + HCl", "what": "Protolysis in the gas: the F of HF takes the place of Cl on Rh, and that leaves with its H.", "about": "One reaction of two uncharged molecules in the gas. The first is a precursor for atomic layer or chemical vapour deposition, a fragment of one or the product of its earlier exchanges, and the other a co-reactant, etchant, by-product or radical that it may meet. Such reactions run where doses overlap, and are only analogues of those on a surface. The reaction was listed by rule, so the same pair may react faster in another way, and its molecules may never have been made. Each is taken as a monomer, though some, such as BH3 and many of Al's, dimerise. Formulas show which atoms are joined, and no multiple bonds.", "method": {"program": "PySCF 2.15.1, in Gaussian basis sets with density fitting. Elements beyond Kr have scalar-relativistic core potentials, and lighter ones no relativity.", "search": "The learned potential OrbMol-v2 searched each molecule's shapes, conformers and spins. It sought the path from random guesses with the bonds half made, and by drawing the free molecules together, and followed each saddle down on both sides. Isomers of one complex are taken to interconvert freely.", "structures": "The lowest few forms of each molecule and the lowest path's saddles were relaxed in ωB97X-D3(BJ), in def2-TZVP with def2-SVP on C and H. So were that path's intermediates, and the reactants' complex and the deepest one where the potential binds them by over 34 kJ/mol, in one whole spin. That functional also gave the harmonic vibrations (by finite differences), the dipoles, the Mayer bond orders and the Hirshfeld charges, whose free atoms are spherical, spin-restricted Hartree–Fock ones.", "energies": "Single points on those structures in def2-TZVPD, with no counterpoise correction. ωB97M-V is the main method, and each molecule has the spin that is lowest in it. Open shells are unrestricted, and so is a singlet saddle, pair's complex or molecule with a partly filled d shell, where ωB97X-D3(BJ) finds that lower. Those states were tested for stability only in that functional, from which the others start. The d⁰ molecules of Cr, Ru and Os were tested too, unless a doubt says otherwise, but are taken as open shells only where all four functionals prefer that by 8 kJ/mol or more, since exact exchange favours it. Other singlet molecules are restricted and untested. r²SCAN has no exact exchange, and usually puts barriers too low. Spin–orbit coupling is left out, but for the levels of free O, OH and halogen atoms, which are from separate first-order PBE0 runs in our DFT code.", "CCSD(T)": "On restricted Hartree–Fock orbitals with a frozen core, in def2-TZVPP, plus MP2's change on going to def2-QZVPP. It isn't extrapolated to a complete basis. Transition metals' outer s and p shells, and the d shells of Ga to Br and In to I, are correlated in these valence bases with no counterpoise correction, which overbinds their saddles and complexes (by up to 26 kJ/mol, or 39%, in a few tests in MP2).", "thermal_terms": "Ideal gases at 1 bar, of rigid rotors with unscaled harmonic vibrations, each in one conformer. The entropy of modes under about 100 cm⁻¹ is damped by Grimme's formula. All the methods share these terms.", "rates": "Transition-state theory from the free reactants over each saddle, with Eckart's tunnelling. That is in series with their meeting, as hard spheres 5 Å across, and with the products' parting, by detailed balance with such a meeting (or for a single product, with its falling apart at kT/h). They're forward rates, in the limit of high pressure, with any complex in a steady state. An error of 10 kJ/mol changes one eightfold at 300 °C. The shared entropies' error can be tenfold too, and isn't in the spread."}, "known_errors": ["Against measurements on small molecules, ωB97M-V missed three of our five marks. Its reaction enthalpies are off by 7 kJ/mol on average (8%) in 27 cases with no transition metal, which passed, and by 20 (24%) in 14 with one, which missed. Its 16 rates of abstraction are off threefold on average, which passed. Its 12 other rates are off twentyfold, and their changes between like cases by 106%, which missed. The worst are its only two of transition metals: Ti(NMe2)4 with NH3 is ten million times too slow, for no known reason, and Fe(CO)4 with H2, which changes spin, 20,000 times too fast. Its 20 activation energies are off by 7 kJ/mol (42%), which missed. In that order CCSD(T), which lacks that Ti case, is off by 6%, 16%, elevenfold, eightfold and 21%. Four more cases have no calculated rate. Nearly all the rates are of silanes and germanes, and none is of Mo, W, Ru, Rh or Ir, nor of an exchange between centres, a silylation, an addition to an oxo or a transfer of O.", "In 47 random cases with a rate, most of them small, a separate search from other random starts gave one over ten times higher in 1 (2%), by 300,000 times, and over ten times lower in 2.", "DFT refines only the potential's lowest saddle for a stage, unless that fails. "], "molecules": {"RhCl2F": {"spin": "triplet", "other_spins_over_it_kJ_mol": {"singlet": {"ωB97M-V": 15.2, "PW6B95-D3(BJ)": 23.9, "PBE0-D3(BJ)": 32.2, "r²SCAN-D4": 41.1}}, "reacting_bonds": ["Rh–Cl 2.16 Å, order 1.14"], "charges_e": ["Rh +0.56"], "dipole_D": 1.62, "symmetry_number": 1}, "HF": {"spin": "singlet", "reacting_bonds": ["H–F 0.93 Å, order 0.97"], "dipole_D": 1.9, "symmetry_number": 1}, "RhClF2": {"spin": "triplet", "other_spins_over_it_kJ_mol": {"singlet, as one determinant that mixes spins (⟨S²⟩ is 1.00 in ωB97M-V), so the pure spin's gap can be twice this": {"ωB97M-V": 35.9, "PW6B95-D3(BJ)": 31.7, "PBE0-D3(BJ)": 32.9, "r²SCAN-D4": 34.9}}, "reacting_bonds": ["Rh–F 1.81 Å, order 0.84"], "charges_e": ["Rh +0.65"], "dipole_D": 1.71, "symmetry_number": 2}, "HCl": {"spin": "singlet", "reacting_bonds": ["H–Cl 1.28 Å, order 0.99"], "dipole_D": 1.26, "symmetry_number": 1}}, "reaction_enthalpy_at_298_K_kJ_mol": {"ωB97M-V": 48.9, "PW6B95-D3(BJ)": 55.1, "PBE0-D3(BJ)": 56.4, "r²SCAN-D4": 49.2, "CCSD(T)": 51.2, "range": "7.5 kJ/mol, 14% of their mean size", "signs": "agree"}, "of_which_zero_point_kJ_mol": -4.2, "reaction_entropy_at_298_K_J_mol_K": -4.6, "ωB97M-V_reaction_free_energy_at_1_bar_kJ_mol": {"100 °C": 50.5, "200 °C": 50.9, "300 °C": 51.2, "400 °C": 51.6}, "paths": [{"whole_spin": "triplet", "tries": 64, "path": "The lowest found. A lower one may exist.", "stages": [{"no_barrier": "On the potential the free products can fall together into the reactants' complex with no barrier. ωB97X-D3(BJ) single points at 20 places on that approach, from +28 to -104 kJ/mol over those molecules in their lowest spins, show none over 4 kJ/mol, though one between two of them wouldn't show, and that functional and basis tend to bind more than ωB97M-V does."}], "lowest_complexes_found": [{"what": "the reactants' complex", "enthalpy_over_the_free_reactants_at_298_K_kJ_mol": {"ωB97M-V": -47.5, "PW6B95-D3(BJ)": -39.6, "PBE0-D3(BJ)": -39.6, "r²SCAN-D4": -48.4, "range": "8.8 kJ/mol, 20% of their mean size", "signs": "agree"}, "entropy_at_298_K_J_mol_K": -131.3, "parting": ["Rh–Cl 2.22 Å, order 0.99", "H–F 0.94 Å, order 0.89"], "forming": ["Rh–F 2.29 Å, order 0.20", "H–Cl 2.38 Å, order 0.07"], "charge_on_the_first_reactants_atoms_e": -0.1, "spin_on_them": 2.0}]}], "rates": {"no_saddle": "The methods enter only by the reaction's free energy, so their agreement says nothing of the rate's error.", "°C": [100, 200, 300, 400], "log10_rate_constant_cm3_per_molecule_and_s": {"ωB97M-V": [-16.5, -15.0, -14.0, -13.3], "PW6B95-D3(BJ)": [-17.3, -15.6, -14.5, -13.8], "PBE0-D3(BJ)": [-17.5, -15.8, -14.7, -13.9], "r²SCAN-D4": [-16.5, -15.0, -14.0, -13.3], "CCSD(T)": [-16.8, -15.2, -14.2, -13.5], "range": [1.0, 0.8, 0.7, 0.6]}, "ωB97M-V_log10_chance_per_collision": [-7.2, -5.7, -4.8, -4.1], "ωB97M-V_limited_at_300_°C_by": "the products' parting, so this is only a ceiling, and the need to line up can make the real rate far lower"}, "doubts": ["Some of these results are doubtful; see the notes after them."], "notes_on_the_results": {"doubts": ["CCSD(T) is unsure for RhCl2F, whose T1 diagnostic is 0.059."]}, "run_times": ["search over shapes, conformers and spins, with the learned potential OrbMol-v2, 4 runs (2 to 4 atoms): 10 to 23 s each on 4 vCPUs (AMD EPYC).", "ωB97X-D3(BJ) relaxations and vibrations, and single points in four functionals, in PySCF, 2 runs (4 atoms): 1,565 to 1,692 s each on 16 vCPUs (AMD EPYC, Intel Xeon).", "ωB97X-D3(BJ) relaxations and vibrations, and single points in four functionals, in PySCF, 2 runs (2 atoms): 8 to 10 s each on 4 vCPUs (AMD EPYC).", "search for a reaction's path, with the learned potential OrbMol-v2 (6 atoms): 105 s on 16 vCPUs (Intel Xeon).", "ωB97X-D3(BJ) single points along a path, in PySCF (6 atoms): 815 s on 8 vCPUs (AMD EPYC).", "ωB97X-D3(BJ) relaxation of a complex, its vibrations, and single points in four functionals, in PySCF (6 atoms): 619 s on 8 vCPUs (Intel Xeon).", "CCSD(T) in a triple-zeta basis, and MP2 in that and a quadruple-zeta one, in PySCF, 2 runs (4 atoms): 910 to 1,956 s each on 8 vCPUs (AMD EPYC).", "CCSD(T) in a triple-zeta basis, and MP2 in that and a quadruple-zeta one, in PySCF, 2 runs (2 atoms): 4 s each on 4 vCPUs (AMD EPYC)."]}